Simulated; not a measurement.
{"subject": "a clean grain boundary", "material": "ZrN (rock salt)", "boundary": "Σ51 (551)[1-10] symmetric tilt boundary", "method": "Plane-wave PAW DFT in our DFT code, at 0 K, without vibrations or spin–orbit coupling. The cell is a periodic bicrystal of 76 atoms, with two equivalent boundaries about 13 Å apart. r²SCAN relaxed its atoms (to 0.01 eV/Å, from a shaken start in place of the program's test for saddles) and its third vector, with the other two held at r²SCAN's bulk lattice. The boundary's energy is the bicrystal's excess over the perfect crystal, on the same k-points in the plane. The work of separation is the energy to part one boundary into two faces in 2 times its repeat, so it has no plastic work and no larger reconstruction. The faces are as the cut leaves them, and may keep part of the boundary. They may also be rough, or rebuild within that repeat as they relax. r²SCAN relaxed the faces on a coarser mesh, and their energy is on one as fine as the bicrystal's. The values in PBEsol and RPBE are single points on r²SCAN's structures, scaled evenly to each method's own bulk volume. The bicrystal's mesh has 88 k-points, a Gaussian smearing of 0.15 eV is extrapolated to none, and the smooth cutoff's middle is 510 eV in r²SCAN, 480 eV in PBEsol and 480 eV in RPBE. The search for lower electronic states was on for these energies.", "search": "Potentials only proposed the structures. 1,814 trials, many with annealing, varied the grains' slide and the boundary's number of atoms, in repeats of up to 2 coincidence cells, at the crystal's own composition. Most ran on the learned potential NEP89, and the learned potential PET-MAD ranked the best. The first two searches, which were independent, ended on the same energy. r²SCAN relaxed 6 candidates, and this is the lowest that ended soundly, or the simplest within 0.003 J/m² plus 0.7% of it. The cut is the weaker in r²SCAN of the two weakest that the potential found in 668 trials, in the boundary's own repeat and a larger one. It tried flat and wavy cuts, and others from annealing which side each atom goes to, on a fitted count of broken bonds.", "lab_check": "Our energies of conducting compounds' boundaries have no lab check, as we found no usable measurement.", "our_tests": "These are of samples from all our crystals. Of 62 boundaries searched again, about three times as long and from other seeds, 4 fell by 3 to 5% in energy and no other by over 1%. In 30, grains 1.7 times as thick changed the energy by 1.3% on average (at most 6.5%), and the excess volume by 0.03 Å (10% of its mean). Relaxing 13 again, with no symmetry and the program's own tolerances and test for saddles, left 12 within 0.5%, while one grain of the other transformed. On six, VASP's r²SCAN was within 3% of our DFT code's in the work of separation, and in the energy within 4%, or 0.003 J/m² for a twin of 0.02.", "doubts": ["Its work of separation is an upper bound, as a larger repeat or a further search may find a weaker cut."], "geometry": {"relation": "The upper grain is the lower one turned by 180° about the boundary's normal.", "disorientation_deg": 16.1, "lower_grain's_directions": {"x": "[1-10]", "y": "[1 1 -10]"}, "r²SCAN_lattice_constants_A": [4.586, 4.586, 4.586], "in_series": ["symmetric tilt about [1-10], at 163.9° (the tilt angle, which is 0° on (001))"]}, "boundary_energy_J_m2": {"r²SCAN": 1.969, "PBEsol": 2.116, "RPBE": 1.781}, "work_of_separation_J_m2": {"r²SCAN": 2.82, "PBEsol": 3.03, "RPBE": 2.11}, "agreement": "The methods agree on the sign of the boundary's energy, and span 17% of r²SCAN's value. The methods agree on the sign of the work of separation, and span 33% of r²SCAN's value.", "r²SCAN_plain_faces": {"about": "r²SCAN relaxed the perfect crystal's slab, 14 Å thick or more and in its smallest repeat, at the flat cut on this plane that the potential found weakest. Where the grains' planes differ, it's the mean of their two slabs. They weren't rebuilt, and here lie well above the faces that the boundary's own cut leaves. The work to those faces is the work of that cleaving less the boundary's energy.", "work_of_cleaving_the_perfect_crystal_J_m2": 5.36, "work_of_separation_to_those_faces_J_m2": 3.39}, "r²SCAN_form": {"about": "A bond joins unlike atoms within 2.87 Å, so any between like atoms go uncounted. An atom is disturbed if its nearest shells, of twelve or more atoms, lie, as a root mean square, over a tenth of the shortest bond from their places in either grain. A hole's radius is the distance from its middle to the nearest nucleus. Counts are for one boundary.", "excess_volume_A3_per_A2": 0.42, "repeat_in_coincidence_cells": 1, "repeat's_area_A2": 37.5, "the_boundary's_plane_is": "no mirror or glide plane", "disturbed_atoms_per_nm2": 40.0, "net_bonds_missing_per_nm2": 8.0, "bonds_cut_in_separation_per_nm2": 25.3, "shortest_distances_A": {"bicrystal": {"N–N": 2.97, "N–Zr": 2.14, "Zr–Zr": 2.91}, "bulk": {"N–N": 3.24, "N–Zr": 2.29, "Zr–Zr": 3.24}}, "roomiest_hole's_radius_A": {"bicrystal": 2.19, "bulk": 1.99}}, "r²SCAN_sites": {"about": "The 12 most disturbed of the boundary's unlike sites, and then the bulk's.", "columns": ["element", "height_over_the_boundary_A", "in_each_repeat", "bonds", "shortest_bond_A", "mean_bond_A", "voronoi_volume_A3", "bader_charge_e"], "rows": [["N", -1.59, 1, 4, 2.14, 2.2, 15.9, -1.75], ["Zr", 1.98, 1, 4, 2.24, 2.3, 17.0, 1.3], ["N", -0.5, 1, 5, 2.18, 2.2, 12.8, -1.84], ["Zr", 0.95, 1, 5, 2.18, 2.21, 13.0, 1.8], ["Zr", -0.65, 1, 6, 2.26, 2.4, 14.2, 2.02], ["N", 1.16, 1, 6, 2.24, 2.39, 13.7, -1.98], ["Zr", -1.94, 1, 6, 2.19, 2.25, 11.3, 2.08], ["N", 2.47, 1, 6, 2.21, 2.27, 11.6, -1.95], ["Zr", -2.95, 1, 6, 2.14, 2.26, 11.5, 2.12], ["N", 3.58, 1, 6, 2.26, 2.28, 11.8, -1.94], ["N", -0.58, 1, 6, 2.32, 2.34, 12.7, -1.97], ["Zr", -0.55, 1, 6, 2.26, 2.29, 12.0, 1.96], ["Zr", "bulk", null, 6, 2.29, 2.29, 12.1, 1.98], ["N", "bulk", null, 6, 2.29, 2.29, 12.1, -1.98]]}, "r²SCAN_other_forms": [{"repeat_in_coincidence_cells": 2, "boundary_energy_J_m2": 2.04, "excess_volume_A3_per_A2": 0.51}, {"repeat_in_coincidence_cells": 1, "boundary_energy_J_m2": 2.078, "excess_volume_A3_per_A2": 0.56}], "r²SCAN_structure": {"about": "The relaxed bicrystal, in Cartesian Å. One boundary lies at z = 12.63, and the other at about 0.", "cell": [[3.243, 0.0, 0.0], [1.621, 11.579, 0.0], [0.0, 0.0, 25.25]], "atoms": ["Zr 4.05 7.32 0.95", "N 0.81 5.07 1.05", "Zr 0.81 2.69 1.08", "N 0.81 0.38 1.16", "Zr 2.43 9.88 1.98", "N 2.43 7.52 2.47", "Zr 2.43 5.19 2.64", "N 2.43 2.93 2.75", "Zr 2.43 0.66 2.99", "N 4.05 10.00 3.58", "Zr 4.05 7.77 3.95", "N 0.81 5.44 4.21", "Zr 0.81 3.11 4.40", "N 0.81 0.90 4.73", "Zr 2.43 10.27 5.14", "N 2.43 7.98 5.55", "Zr 2.43 5.66 5.79", "N 2.43 3.37 6.00", "Zr 2.43 1.12 6.37", "N 4.05 10.46 6.77", "Zr 4.05 8.22 7.14", "N 4.05 5.91 7.36", "Zr 0.81 3.59 7.61", "N 0.81 1.34 7.97", "Zr 2.43 10.69 8.42", "N 2.43 8.45 8.77", "Zr 2.43 6.19 8.94", "N 2.43 3.81 9.15", "Zr 2.43 1.50 9.67", "N 4.05 10.93 10.18", "Zr 4.05 8.72 10.41", "N 4.05 6.37 10.51", "Zr 0.81 4.00 10.69", "N 0.81 1.78 11.04", "Zr 2.43 11.30 11.98", "N 2.43 8.94 12.05", "Zr 2.43 6.57 12.08", "N 2.43 4.30 12.13", "Zr 0.81 4.26 13.58", "N 4.05 6.51 13.68", "Zr 4.05 8.89 13.71", "N 4.05 11.20 13.78", "Zr 2.43 1.70 14.61", "N 2.43 4.06 15.09", "Zr 2.43 6.39 15.26", "N 2.43 8.65 15.37", "Zr 2.43 10.91 15.61", "N 0.81 1.58 16.20", "Zr 0.81 3.81 16.58", "N 4.05 6.14 16.83", "Zr 4.05 8.47 17.03", "N 4.05 10.68 17.35", "Zr 2.43 1.31 17.76", "N 2.43 3.60 18.17", "Zr 2.43 5.92 18.42", "N 2.43 8.21 18.62", "Zr 2.43 10.46 19.00", "N 0.81 1.12 19.39", "Zr 0.81 3.36 19.76", "N 0.81 5.67 19.99", "Zr 4.05 7.99 20.23", "N 4.05 10.23 20.60", "Zr 2.43 0.89 21.04", "N 2.43 3.13 21.39", "Zr 2.43 5.39 21.57", "N 2.43 7.77 21.77", "Zr 2.43 10.08 22.30", "N 0.81 0.65 22.80", "Zr 0.81 2.86 23.03", "N 0.81 5.21 23.13", "Zr 4.05 7.58 23.31", "N 4.05 9.80 23.66", "Zr 2.43 0.27 24.60", "N 2.43 2.64 24.67", "Zr 2.43 5.01 24.70", "N 2.43 7.28 24.75"]}, "notes_on_the_results": {"doubts": ["In r²SCAN, PBEsol and RPBE the cleaved cell is spin-polarised."]}, "run_times": ["search for the boundary's low forms, on the learned potential NEP89 (in LAMMPS) and the learned potential PET-MAD, 2 runs: 366 to 812 s each on 16 vCPUs (Intel Xeon).", "r²SCAN relaxation of the bulk, in our DFT code (2 atoms): 17 s on 16 vCPUs (AMD EPYC).", "r²SCAN relaxation of one form of the boundary, with single points of it and of the perfect crystal, in our DFT code, 6 runs (76 to 152 atoms): 19 to 40 s each on one H100.", "r²SCAN single points of the bicrystal and the perfect crystal, in our DFT code, 3 runs (76 to 144 atoms): 48 to 71 s each on one H100.", "search for the weakest cut, on the learned potential PET-MAD, 2 runs (76 to 152 atoms): 52 to 137 s each on 16 vCPUs (AMD EPYC, Intel Xeon).", "r²SCAN relaxation and single point of the cleaved cell, in our DFT code, 5 runs (44 to 152 atoms): 109 to 425 s each on one H100.", "search for the weakest cut, by annealing on broken bonds and then on the learned potential PET-MAD, 2 runs (76 to 152 atoms): 224 to 288 s each on 16 vCPUs (AMD EPYC).", "PBEsol relaxation of the bulk, in our DFT code (2 atoms): 16 s on 16 vCPUs (AMD EPYC).", "PBEsol single points of the bicrystal and the perfect crystal, in our DFT code (76 atoms): 32 s on one H100.", "PBEsol single point of the cleaved cell, in our DFT code (152 atoms): 71 s on one H100.", "RPBE relaxation of the bulk, in our DFT code (2 atoms): 15 s on 16 vCPUs (AMD EPYC).", "RPBE single points of the bicrystal and the perfect crystal, in our DFT code (76 atoms): 35 s on one H100.", "RPBE single point of the cleaved cell, in our DFT code (152 atoms): 96 s on one H100.", "search for the perfect crystal's weakest flat cut, on the learned potential PET-MAD (44 atoms): 29 s on 8 vCPUs (AMD EPYC)."]}